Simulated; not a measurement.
{"title": "Ordered monolayers of R–PO(OH)₂ (R = undecyl) on bare NiAl(110)", "method": "Plane-wave PAW DFT in VASP 6.6.1, at 0 K with no vibrations. rev-vdW-DF2 relaxed the structures, and r²SCAN+rVV10, optB88-vdW and BEEF-vdW are single points on those. The three vdW-DFs use VASP's recommended PAW datasets at 500 eV, and r²SCAN+rVV10 harder ones at 600 eV. The single points have real-space projectors, a dipole correction and on a metal a finer mesh of k-points than the relaxations. Smearing is Gaussian, of 0.15 eV on a metal and otherwise 0.03, and energies are extrapolated to none. At each density, rigid molecules with extended chains were packed from random starts, the learned potential PET-MAD-S with D3 relaxed and varied the best of those, and DFT relaxed the lowest few. The free molecule is the lowest of up to four conformers, with its chain extended. A second search on the potential began from the lowest arrangements of the heads and their protons that it had found with ethyl tails.", "known_errors": "This kind of calculation missed our marks against measured monolayers, each of which was compared at its measured density, or else at the one with the lowest energy per molecule. For 33 layers the change of work function was off by 0.5 to 0.6 eV (69 to 87%, by the functional), mostly too negative, which is about as poor as guessing one value. Only 8 of those were measured from a clean face, and there rev-vdW-DF2 was off by 0.4 eV (56%). The tilts of 22 were off by 23° (109%), mostly too large. The thicknesses of 13 were off by 18%, and the densities of 18 by 19%, both mostly too small. The energies are unchecked. A second, harder search of 55 random layers found a packing over 0.1 eV lower for 3 of them, by up to 0.3 eV (16%). It moved their changes of work function, which depend strongly on the packing, by about 0.14 eV (12%) on average, and by up to 1.6 eV. Finer k-points moved 16 layers' energies by at most 0.02 eV (0.3% on average). The layer is a perfect crystal with at most three molecules in its cell, on a flat face. So small a cell can space the heads unevenly, which overstates a layer's crowding. A real layer has disordered chains, domains and pinholes, and may rebuild the face, as thiolates do on Cu, Ag and Au by binding adatoms. The search started from the stated form of the head, with acidic protons free to move, so another form may be lower. No barrier to forming the layer, or to its falling apart, was calculated. The energies leave out the entropy that a gas loses on binding, and any solvent, so they don't by themselves say which density forms. ", "face": {"name": "bare NiAl(110)", "made": "The slab was cut from the bulk crystal, with 4 atomic layers. The lowest 2 are held at the bulk's places. It keeps the lattice constants of r²SCAN+rVV10, and was relaxed again in each layer's own cell."}, "molecule": {"formula": "C₁₁H₂₅O₃P", "smiles": "OP(=O)(O)CCCCCCCCCCC", "R": "undecyl"}, "equation": "R–PO(OH)₂ → RPO₃H* + ½ H₂", "notation": "* marks what is on the face, and a negative energy is downhill from the clean face and the gas. A tilt is from the face's normal, and the thickness runs from the clean face's highest atom to each molecule's highest, both other than H, and is averaged over the cell's molecules. The change of work function is that of the vacuum level over the face, against that under the slab.", "layers": [{"molecules_per_nm²": 4.33, "area_per_molecule_Å²": 23.1, "molecules_in_the_cell": 1, "k_points": "9×9", "energy_of_the_equation_per_molecule_eV": {"rev-vdW-DF2": -3.2, "r²SCAN+rVV10": -3.24, "optB88-vdW": -3.75, "BEEF-vdW": -2.83}, "energy_per_area_in_rev-vdW-DF2_eV_per_nm²": -13.8, "change_of_work_function_eV": {"rev-vdW-DF2": -1.89, "r²SCAN+rVV10": -2.01, "optB88-vdW": -1.88, "BEEF-vdW": -1.84}, "work_function_of_the_clean_slab_eV": {"rev-vdW-DF2": 4.95, "r²SCAN+rVV10": 4.9, "optB88-vdW": 4.92, "BEEF-vdW": 4.93}, "tilt_of_each_tail_degrees": [37], "thickness_Å": 14.5, "gauche_bonds_within_the_cell's_tails": 0, "each_molecule's_bonds_to_the_face_Å": ["O–Al 1.88, O–Al 1.91"], "packings_relaxed_with_the_potential": 240, "DFT's_other_packings_above_it_eV_per_molecule": [0.0, 0.05]}, {"molecules_per_nm²": 3.46, "area_per_molecule_Å²": 28.9, "molecules_in_the_cell": 2, "k_points": "4×8", "energy_of_the_equation_per_molecule_eV": {"rev-vdW-DF2": -3.08, "r²SCAN+rVV10": -3.11, "optB88-vdW": -3.59, "BEEF-vdW": -2.77}, "energy_per_area_in_rev-vdW-DF2_eV_per_nm²": -10.7, "change_of_work_function_eV": {"rev-vdW-DF2": -1.67, "r²SCAN+rVV10": -1.78, "optB88-vdW": -1.68, "BEEF-vdW": -1.62}, "work_function_of_the_clean_slab_eV": {"rev-vdW-DF2": 4.92, "r²SCAN+rVV10": 4.87, "optB88-vdW": 4.9, "BEEF-vdW": 4.91}, "tilt_of_each_tail_degrees": [49, 49], "thickness_Å": 12.8, "gauche_bonds_within_the_cell's_tails": 0, "each_molecule's_bonds_to_the_face_Å": ["O–Al 1.85, O–Al 1.93", "O–Al 1.89, O–Al 1.91"], "packings_relaxed_with_the_potential": 239, "DFT's_other_packings_above_it_eV_per_molecule": [0.15, 0.31]}], "between_the_densities": {"molecules_per_nm²_with_the_lowest_energy_per_molecule": {"rev-vdW-DF2": 4.33, "r²SCAN+rVV10": 4.33, "optB88-vdW": 4.33, "BEEF-vdW": 4.33}, "one_density_is_within_0.05_eV_of_the_lowest_in_every_method": true, "energy_of_each_added_molecule_eV": {"from 3.46 to 4.33 per nm²": {"rev-vdW-DF2": -3.7, "r²SCAN+rVV10": -3.8, "optB88-vdW": -4.4, "BEEF-vdW": -3.1}}, "note": "An added molecule's energy is a small difference between two layers, which magnifies their errors several times."}, "structure_of_one_layer": {"molecules_per_nm²": 4.33, "cell_Å": [[-2.857, 4.041, 0.0], [-2.857, -4.041, 0.0], [0.0, 0.0, 42.0]], "atoms_Å": ["Ni -2.86 2.02 1.00 held", "Al -4.29 0.00 1.00 held", "Ni 0.00 0.00 3.02 held", "Al -1.43 -2.02 3.02 held", "Ni -2.86 -2.02 5.06", "Al -1.43 -0.00 5.02", "Ni -2.87 -0.00 6.89", "Al -1.41 2.02 7.37", "Ni -2.86 -2.02 1.00 held", "Al -1.43 0.00 1.00 held", "Ni -2.86 0.00 3.02 held", "Al -1.43 2.02 3.02 held", "Ni -2.86 2.02 5.11", "Al -4.29 0.00 5.01", "Ni 0.02 0.01 6.89", "Al -1.45 -2.01 7.38", "O -4.14 2.07 9.29", "P -2.84 1.72 10.06", "O -1.57 1.97 9.24", "O -2.86 0.22 10.59", "C -2.81 2.69 11.57", "C -1.66 2.34 12.52", "C -1.51 3.39 13.62", "C -0.33 3.14 14.55", "C -0.20 4.21 15.64", "C 0.98 3.99 16.58", "C 1.09 5.06 17.67", "C 2.27 4.86 18.61", "C 2.37 5.93 19.70", "C 3.55 5.73 20.65", "C 3.64 6.81 21.73", "H -2.61 -0.48 9.93", "H -3.79 2.59 12.06", "H -2.73 3.74 11.22", "H -1.83 1.35 12.96", "H -0.72 2.28 11.95", "H -1.40 4.39 13.15", "H -2.45 3.44 14.21", "H 0.60 3.11 13.95", "H -0.42 2.14 15.01", "H -0.12 5.21 15.17", "H -1.14 4.23 16.23", "H 1.92 3.97 15.99", "H 0.91 2.99 17.05", "H 0.15 5.07 18.25", "H 1.16 6.06 17.19", "H 3.21 4.84 18.03", "H 2.20 3.86 19.09", "H 2.44 6.93 19.23", "H 1.43 5.95 20.29", "H 3.49 4.73 21.11", "H 4.49 5.73 20.06", "H 2.73 6.80 22.36", "H 3.73 7.81 21.29", "H 4.51 6.65 22.39"]}, "run_times": ["rev-vdW-DF2 relaxation of a molecule in VASP, with the learned potential PET-MAD-S choosing the steps, 4 runs (40 atoms): 436 to 760 s each on 32 vCPUs (AMD EPYC).", "single points of a molecule in VASP, in rev-vdW-DF2, optB88-vdW, BEEF-vdW (40 atoms): 299 s on 32 vCPUs (Intel Xeon).", "single points of a molecule in VASP, in r²SCAN+rVV10 (40 atoms): 511 s on 32 vCPUs (AMD EPYC).", "rev-vdW-DF2 relaxation of a molecule in VASP, with the learned potential PET-MAD-S choosing the steps (2 atoms): 160 s on 8 vCPUs (AMD EPYC).", "single points of a molecule in VASP, in rev-vdW-DF2, optB88-vdW, BEEF-vdW (2 atoms): 206 s on 8 vCPUs (AMD EPYC).", "single points of a molecule in VASP, in r²SCAN+rVV10 (2 atoms): 183 s on 8 vCPUs (AMD EPYC).", "search over packings with the learned potential PET-MAD-S and D3, 6 runs (28 to 55 atoms): 112 to 737 s each on 16 vCPUs (AMD EPYC, Intel Xeon).", "rev-vdW-DF2 relaxation in VASP, with the learned potential PET-MAD-S choosing the steps, 7 runs (55 to 118 atoms): 1,156 to 8,963 s each on 32 vCPUs (AMD EPYC, Intel Xeon).", "rev-vdW-DF2 relaxation in VASP, with the learned potential PET-MAD-S choosing the steps, 5 runs (16 to 40 atoms): 409 to 1,402 s each on 16 vCPUs (AMD EPYC, Intel Xeon).", "single points in VASP, in rev-vdW-DF2, optB88-vdW, BEEF-vdW, 2 runs (55 to 118 atoms): 1,024 to 5,035 s each on 32 vCPUs (AMD EPYC).", "single points in VASP, in r²SCAN+rVV10, 4 runs (16 to 118 atoms): 2,447 to 13,829 s each on 32 vCPUs (AMD EPYC, Intel Xeon).", "single points in VASP, in rev-vdW-DF2, with spin, 2 runs (55 to 118 atoms): 566 to 947 s each on 32 vCPUs (AMD EPYC, Intel Xeon).", "single points in VASP, in rev-vdW-DF2, optB88-vdW, BEEF-vdW, 2 runs (16 to 40 atoms): 1,875 to 2,789 s each on 16 vCPUs (AMD EPYC).", "search over packings with the learned potential PET-MAD-S and D3, 6 runs (64 to 118 atoms): 327 to 807 s each on 32 vCPUs (AMD EPYC, Intel Xeon)."]}